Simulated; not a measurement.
{"property": "local vibrational modes of a defect", "host": "α-quartz SiO₂", "formula": "SiO2", "defect": "an interstitial B", "symbol": "B_i", "charge": "+1", "space_group_of_the_host": "P3_221", "series": ["Local modes of an interstitial atom in α-quartz SiO₂", "Local modes of B_i in α-quartz SiO₂, by charge", "Local modes of B_i(+1) across hosts"], "method": "Every value is calculated by DFT, and not measured, in the plane-wave PAW program VASP 6.6.1, and is in the meta-GGA r²SCAN unless it's under another method's name. The cell has 72 sites, on the lattice of r²SCAN in our DFT code, with one mean-value k-point, a cutoff of 500 eV and the PAW files B_GW, O_GW_new and Si. Its charge has a uniform background, and its forces no correction for that. Each run began with a rough one in PBEsol, from neutral atoms, whose mismatch in charge can set off a BRMIX warning there. The form and spin that it starts from were the lowest at this charge in HSE06, in a search of many sites, shapes and spins in our DFT code, in which this charge is stable for some Fermi levels. That leaves out states whose carrier spreads into the host's bands. Such a search misses a lower form in about 4% of cases. r²SCAN relaxed that start, and moved the light atom (B#1) by ±0.02 Å along three axes. The other force constants began as the perfect supercell's in r²SCAN, with guessed springs for new bonds. Those that a local mode needs were then calculated, by further moves along it, until at least 95% of it lay along calculated moves. That analysis is by our own code. To compare methods, the screened hybrid HSE06 and the GGAs PBEsol and RPBE were each set to relax the defect in that cell, and to move it there along the highest of those modes, up to three (only the highest of a degenerate set), allowing for a small change in their shape. All keep that one lattice. Each method's own would change its values. There is no dispersion term, spin–orbit coupling, temperature or zero-point expansion of the lattice.", "lab_check": "For modes of heavier atoms, r²SCAN passed a check against 45 measured lines in semiconductors, with none in an oxide. It found no mode for one. Its harmonic values of the rest were 2.0% off on average and 9% at worst, and its changes between defects in one host were 8% off, with the right sign in 269 of the 270 that were over 3%. HSE06 was about 2% off, and PBEsol and RPBE 3 to 4% too low. Over both H and heavier atoms, 45 isotope shifts were 4.6% off. Most of the measured lines were read in abstracts, reviews and tables, and no mode in a gap of the host's bands was among them.", "known_error": "In 95 defects in oxides, nitrides and other crystals with wide gaps, a cell of about twice this size changed local modes by 0.5% on average and 2.6% at most, but for one that relaxed otherwise. A 2×2×2 k-mesh changed those of about 120 defects by 0.2% on average and 3% at most. Harder PAW files at 950 eV changed 115 defects' modes by 0.5% on average and 7% at most. Moving every atom changed three defects' by at most 0.2%. A mode near a band's edge can count as local in one cell and not in another, and one can be missed if it's weakly localised, above all in a gap, or if it lies mostly on a displaced neighbour. Under 1,000 cm⁻¹ HSE06's values, which come from its forces, are now and then rough. ", "definitions": "A local mode here lies outside the perfect crystal's phonon bands (over 1% above their top, or in a gap and 2.5% clear of them), and has at least 30% of its kinetic energy on the light atoms and their neighbours. The defect's other atoms may have modes of their own, which are given apart, and only where they were calculated and lie over 2% above the bands. The point group is that of the atoms within about 3 Å of the defect, to 0.05 Å. Modes that it makes degenerate are given as one, at their mean, since the cell's shape and its k-points can split them, and can lower the point group too. Wavenumbers are harmonic unless they're called anharmonic, and are for each element's commonest isotope. Whether a mode shows in infrared absorption or Raman scattering isn't calculated. A light atom's force constants and own wavenumbers are with every other atom held, along its three principal axes, and aren't lines of a spectrum. Its quartiles are those of the wavenumbers among which its kinetic energy along that axis is shared once all atoms move. Inside the host's bands these are rough, since they rest mostly on the perfect crystal's force constants, and are no sharp lines. A small v is a vacancy.", "notes": ["In the search r²SCAN preferred a somewhat different structure, so in r²SCAN this one may be metastable."], "structure_in_r²SCAN": {"shape": "One B lies between the sites, with 3 O at 1.30 to 1.51 Å. One O lies between the sites, with 1 B at 1.30 Å and 1 Si at 1.63 Å. A 2-fold site of O is empty, 1.70 Å from the B and 1.13 Å from the O. Those two atoms are 1.30 Å apart. Of the host's other atoms, these have drawn together: Si–Si from 3.06 to 2.34 Å. Of the host's other atoms, these have drawn apart: Si–O from 1.62 to 2.69 Å.", "point_group": "C1", "atoms_Å": {"B#1": "0.000 0.000 0.000", "O#2": "-1.160 0.266 -0.529", "O#3": "0.256 -0.963 0.856", "O#4": "1.205 0.868 -0.287", "O#5": "-1.986 0.817 -2.797", "Si#6": "-0.461 -2.410 1.233", "Si#7": "-2.534 0.247 -1.401"}, "largest_force_left_eV/Å": 0.008}, "electrons_in_r²SCAN": {"net_spin_μB": 0, "least_gap_within_one_spin_at_the_k_point_eV": 5.98, "energies_of_other_net_spins_above_it_unrelaxed_eV": {"2 μB": 5.36}}, "top_of_the_host's_phonon_bands_in_r²SCAN": "1226 cm⁻¹, from the force constants of a perfect cell of 144 sites. Those lack the long-range field of the longest longitudinal optical waves, which may lie higher, or in a gap. Without that field a gap among the optical bands can also close, and a mode in it then isn't listed.", "local_modes": [{"r²SCAN_wavenumber_cm⁻¹": 1601, "degeneracy": 1, "lies": "31% above the host's phonon bands", "shares_of_its_kinetic_energy": {"B#1": 0.64, "O#2": 0.25, "O#3": 0.09}, "moves_for_a_longest_of_1": {"B#1": "0.67 -0.48 0.57", "O#2": "-0.45 0.10 -0.24", "O#3": "-0.05 0.23 -0.19", "O#5": "-0.01 -0.03 0.04"}, "changes_of_bonds_with_those_moves": {"B#1–O#2": 1.44, "B#1–O#3": -1.16, "B#1–O#4": -0.15}, "direction_of_B#1's_move": "55° from the c axis", "isotopes_in_r²SCAN": [{"change": "¹⁰B in place of ¹¹B at B#1", "wavenumber_cm⁻¹": 1652, "shift_cm⁻¹": 50.7}, {"change": "¹⁸O in place of ¹⁶O at O#2", "wavenumber_cm⁻¹": 1580, "shift_cm⁻¹": -20.4}], "by_method_cm⁻¹": {"r²SCAN": 1601, "HSE06": 1620, "PBEsol": 1571, "RPBE": 1552}, "methods'_range_as_%_of_their_mean": 4.3}, {"r²SCAN_wavenumber_cm⁻¹": 1333, "degeneracy": 1, "lies": "9% above the host's phonon bands", "shares_of_its_kinetic_energy": {"O#3": 0.34, "O#2": 0.26, "B#1": 0.25}, "moves_for_a_longest_of_1": {"B#1": "0.53 0.74 -0.41", "O#2": "-0.74 0.11 -0.40", "O#3": "0.05 -0.79 0.56", "O#4": "0.05 0.01 0.01", "O#5": "-0.02 -0.05 0.06", "Si#6": "0.02 0.09 -0.04", "Si#7": "0.13 0.02 0.08"}, "changes_of_bonds_with_those_moves": {"B#1–O#2": 1.0, "B#1–O#3": 1.66, "B#1–O#4": -0.88}, "direction_of_B#1's_move": "66° from the c axis", "isotopes_in_r²SCAN": [{"change": "¹⁰B in place of ¹¹B at B#1", "wavenumber_cm⁻¹": 1350, "shift_cm⁻¹": 16.9}], "by_method_cm⁻¹": {"r²SCAN": 1333, "HSE06": 1358, "PBEsol": 1306, "RPBE": 1292}, "methods'_range_as_%_of_their_mean": 5.0}, {"r²SCAN_wavenumber_cm⁻¹": 910, "degeneracy": 1, "lies": "in the gap between the host's phonon bands, from 861 to 1062 cm⁻¹, but so near them that the longest longitudinal optical waves, which the cell lacks, may reach it", "motion": "It mainly stretches O#4–B#1.", "shares_of_its_kinetic_energy": {"B#1": 0.47, "Si#7": 0.14, "O#4": 0.12, "O#2": 0.09, "Si#6": 0.02}, "moves_for_a_longest_of_1": {"B#1": "-0.84 -0.53 0.13", "O#2": "-0.27 0.04 -0.24", "O#3": "0.05 -0.09 0.03", "O#4": "0.34 0.23 -0.07", "O#5": "-0.04 -0.03 -0.05", "Si#6": "0.01 0.12 -0.07", "Si#7": "0.29 -0.02 0.19"}, "changes_of_bonds_with_those_moves": {"B#1–O#2": -0.24, "B#1–O#3": -0.21, "B#1–O#4": 1.41}, "direction_of_B#1's_move": "83° from the c axis", "isotopes_in_r²SCAN": [{"change": "¹⁰B in place of ¹¹B at B#1", "wavenumber_cm⁻¹": 930, "shift_cm⁻¹": 20.6}], "by_method_cm⁻¹": {"r²SCAN": 910, "HSE06": 942, "PBEsol": 905, "RPBE": 891}, "methods'_range_as_%_of_their_mean": 5.7}], "light_atoms_in_r²SCAN": [{"atom": "B#1", "neighbours_Å": {"O#2": 1.302, "O#3": 1.314, "O#4": 1.513}, "principal_axes": [{"axis": "-0.64 0.51 -0.58", "force_constant_eV/Å²": 73.7, "own_wavenumber_cm⁻¹": 1349, "quartiles_cm⁻¹": [870, 1600, 1600]}, {"axis": "0.73 0.64 -0.24", "force_constant_eV/Å²": 36.1, "own_wavenumber_cm⁻¹": 945, "quartiles_cm⁻¹": [750, 910, 910]}, {"axis": "-0.24 0.58 0.78", "force_constant_eV/Å²": 12.2, "own_wavenumber_cm⁻¹": 550, "quartiles_cm⁻¹": [480, 550, 580]}]}], "bonds_by_method_Å": {"mean from B#1 to O#2 and O#3": {"r²SCAN": 1.308, "HSE06": 1.305, "PBEsol": 1.316, "RPBE": 1.319}}, "host_crystal": {"primitive_cell_Å": ["4.9192 0.0000 0.0000", "-2.4596 4.2602 0.0000", "0.0000 0.0000 5.4160"], "supercell_matrices": {"72 sites": [[-1, -2, -1], [1, 2, -1], [2, 0, -1]]}}, "run_times": ["r²SCAN relaxation, force constants and local modes, in VASP, in the small cell (73 atoms): 5,552 s on 16 vCPUs (AMD EPYC).", "HSE06 relaxation and displacements, in VASP, in the small cell (73 atoms): 4,761 s on 16 vCPUs (Intel Xeon).", "PBEsol relaxation and displacements, in VASP, in the small cell (73 atoms): 820 s on 16 vCPUs (AMD EPYC).", "RPBE relaxation and displacements, in VASP, in the small cell (73 atoms): 536 s on 16 vCPUs (AMD EPYC).", "r²SCAN single point at another spin, in VASP, in the small cell (73 atoms): 94 s on 16 vCPUs (Intel Xeon)."]}